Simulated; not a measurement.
{"material": "P2₁2₁2₁ Ag₂GeO₃(001) on F-43m AlP(110)", "family": "junctions of semiconductors and insulators", "design": {"substrate": "AlP", "film": "Ag2GeO3", "fit": 1}, "method": "One abrupt interface between two stoichiometric slabs in vacuum, at 0 K, with the film strained to the substrate. Indices are on the axes of each space group's standard setting. Each crystal was relaxed beforehand in r²SCAN+rVV10 in VASP. The learned potential PET-MAD ranked its faces and endings, and with D3 chose the arrangement, and but for magnetic metals and some other magnets set the film's thinning and inner displacements and each slab's far face, which DFT holds as they are. r²SCAN+rVV10 in our DFT code (PAW, 480 eV, dipole correction) relaxed up to 6 Å on each side of the interface, and the same atoms of each slab alone, for up to three pairs of endings. The values are those of the pair with the highest work of separation less the cost of its two cuts, which is the potential's less what the bare slabs gain in DFT. Band edges are those of the unstrained bulk crystals in HSE06, plus any spin–orbit shift from r²SCAN in VASP, lined up by the atoms' potentials in each slab's middle, and followed to the interface along any field there.", "check_against_measurements": {"summary": "The valence offsets were compared with published measurements on 103 pairs, whatever face was measured, and the conduction offsets on 40, many of them derived from measured gaps. They were 0.91 and 0.93 eV off (root mean square). Half of the valence offsets were within 0.38 eV, but 19 missed by over 1 eV, and the worst by 3.9 eV. Sorted afterwards, those with a face that is said to be made neutral by a partly filled plane, or with a warning of a field, did no better than predicting no change, and those with a gap of over 6 eV were about 1.2 eV off. The work and the dipole are unchecked. About a fifth of the library was added after this comparison: most of its magnets, ordered alloys and semimetals, every crystal of over 24 atoms, and those with Pr, Nd or a noble gas.", "properties": {"valence offset": {"bar": "missed, with a mean error in a change of 0.92 eV, against a bar of 0.35 and 1.76 for predicting no change", "least_change_taken_as_resolved": "0.95 eV"}, "conduction offset": {"bar": "missed, with a mean error in a change of 0.70 eV, against a bar of 0.35 and 1.42 for predicting no change", "least_change_taken_as_resolved": "0.95 eV"}}}, "known_limit": "Our DFT code often warns that a k-mesh, which is shifted off Γ, lacks the crystal's symmetry. For 107 bulk crystals with that warning, the HSE06 gaps were within 0.1 eV of VASP's. Its effect on the slabs is untested.", "warnings": ["Nothing tests how far the two crystals would react in time, or whether this interface could be grown. Other faces, endings or oxygen contents can give very different values."], "caution": "Some of these results are doubtful; see the notes after them.", "substrate": {"formula": "AlP", "space_group": "F-43m", "lattice_lengths_A": [5.464, 5.464, 5.464], "face": "(110)", "cells_in_the_ending": 1, "outer_planes_before_relaxing": "AlP, AlP at 1.9 Å", "on_the_relaxed_bare_face": "each element's outermost atom lies at a depth of 0.0 Å for P and 0.6 Å for Al", "hse06_gap_eV": 2.27, "r2scan_rvv10_gap_without_spin_orbit_coupling_eV": 1.86, "spin_orbit_coupling_included": false, "bare_ionisation_energy_eV": 6.29, "bare_electron_affinity_eV": 4.02}, "film": {"formula": "Ag2GeO3", "space_group": "P2_12_12_1", "lattice_lengths_A": [4.652, 6.931, 10.489], "face": "(001)", "cells_in_the_ending": 1, "outer_planes_before_relaxing": "AgO, Ag at 1.1 Å, GeO₂ at 1.8 Å, GeO₂ at 2.9 Å", "on_the_relaxed_bare_face": "each element's outermost atom lies at a depth of 0.0 Å for O, 0.1 Å for Ag and 1.5 Å for Ge", "note": "The lattice lengths are the unstrained crystal's, and the bare levels the strained film's.", "hse06_gap_eV": 1.24, "r2scan_rvv10_gap_without_spin_orbit_coupling_eV": 0.4, "spin_orbit_coupling_included": true, "bare_ionisation_energy_eV": 5.84, "bare_electron_affinity_eV": 4.6}, "fit": "2 cells of Ag₂GeO₃(001) on 3 of AlP(110), with [010] along [1-1-2], in 63.3 Å² and 180 atoms; the film is strained by +1.7% and −3.5% in the plane and +0.9% along its normal", "values": {"valence_offset_eV": -0.0, "conduction_offset_eV": -1.03, "work_of_separation_J_per_m2": 2.06, "shortest_distance_across_A": 1.76, "interface_dipole_eV": -0.46, "alignment": "between types I and II, as the two valence edges are nearly level"}, "standard_errors": {}, "definitions": {"valence_offset_eV": "The film's valence edge less the substrate's.", "conduction_offset_eV": "The film's conduction edge less the substrate's.", "work_of_separation_J_per_m2": "The energy to part the interface into two relaxed slabs, with the film still strained.", "shortest_distance_across_A": "The shortest distance between an atom of the substrate and one of the film.", "interface_dipole_eV": "How far joining raises the film's levels against the substrate's, from where a common vacuum level puts them."}, "search": ["the learned potential PET-MAD, with D3's dispersion, relaxed 32 placings, and has a work of separation of 2.05 J/m² for this one", "AlP ends, before relaxing and in one cell of its face, in AlP, AlP at 1.9 Å", "Ag₂GeO₃ ends, before relaxing and in one cell of its face, in AgO, Ag at 1.1 Å, GeO₂ at 1.8 Å, GeO₂ at 2.9 Å", "Ag₂GeO₃ is chiral, and the search may have laid it in either hand"], "other_endings": [], "bonding": "shortest distance across 1.76 Å (O–Al, the film's atom first); contacts within 1.17 times their covalent radii and 0.7 Å of both atoms' shortest: O–Al 3.2 per nm² at 1.76–1.79 Å, Ag–P 6.3 per nm² at 2.38–2.44 Å, Ag–Al 1.6 per nm² at 2.60 Å", "structure": {"cell_A": [[3.863, 5.464, 0.0], [-7.727, 5.464, 0.0], [0.0, 0.0, 60.48]], "symbols": "Al P Al P Al P Al P Al P Al P Al P Al P Al P Al P Al P Al P Al P Al P Al P Al P Al P Al P Al P Al P Al P Al P Al P Al P Al P Al P Al P Al P Al P Al P Ag O Ag Ge O O O O Ge Ag O Ag Ag O Ag Ge O O O O Ge Ag O Ag Ag O Ag Ge O O O O Ge Ag O Ag Ag O Ag Ge O O O O Ge Ag O Ag Ag O Ag Ge O O O O Ge Ag O Ag Ag O Ag Ge O O O O Ge Ag O Ag Ag O Ag Ge O O O O Ge Ag O Ag Ag O Ag Ge O O O O Ge Ag O Ag Ag O Ag Ge O O O O Ge Ag O Ag Ag O Ag Ge O O O O Ge Ag O Ag", "substrate_atoms": 60, "positions_from_the_learned_potential_A": [[-1.94, 7.79, 8.51], [-3.87, 6.69, 7.9], [-3.86, 5.47, 9.93], [-1.93, 9.56, 10.02], [-1.93, 8.18, 11.96], [-3.86, 6.81, 11.92], [-3.86, 5.46, 13.87], [-5.8, 4.1, 13.87], [-1.93, 8.2, 15.8], [-3.86, 6.83, 15.8], [-3.86, 5.46, 17.73], [-5.8, 4.1, 17.73], [-1.93, 8.2, 19.66], [-3.86, 6.83, 19.66], [-3.89, 5.45, 21.6], [-1.95, 9.54, 21.57], [-2.03, 8.17, 23.5], [-3.89, 6.73, 23.6], [-3.93, 5.15, 25.43], [-2.08, 9.44, 25.41], [-5.8, 7.79, 8.51], [-0.0, 1.22, 7.9], [-0.0, 0.0, 9.93], [1.93, 4.1, 10.02], [-5.79, 8.18, 11.96], [0.0, 1.34, 11.92], [0.0, 0.0, 13.87], [1.93, 4.1, 13.87], [1.93, 2.73, 15.8], [0.0, 1.37, 15.8], [0.0, 0.0, 17.73], [1.93, 4.1, 17.73], [1.93, 2.73, 19.66], [-0.0, 1.37, 19.66], [-7.7, 5.48, 21.6], [1.95, 4.11, 21.59], [-5.74, 8.21, 23.52], [0.06, 1.4, 23.52], [0.08, 0.15, 25.53], [1.97, 4.3, 25.38], [-1.94, 2.33, 8.51], [-0.0, 6.69, 7.9], [-0.0, 5.47, 9.93], [-1.93, 4.1, 10.02], [-1.93, 2.72, 11.96], [0.0, 6.81, 11.92], [-0.0, 5.46, 13.87], [-1.93, 4.1, 13.87], [-1.93, 2.73, 15.8], [0.0, 6.83, 15.8], [-0.0, 5.46, 17.73], [-1.93, 4.1, 17.73], [-1.93, 2.73, 19.66], [0.0, 6.83, 19.66], [0.01, 5.46, 21.57], [-1.93, 4.1, 21.59], [-1.88, 2.71, 23.51], [-0.02, 6.89, 23.47], [-0.13, 5.19, 25.02], [-1.98, 3.87, 25.54], [1.11, 4.76, 51.94], [1.0, 6.82, 52.58], [-1.66, 4.94, 51.33], [0.51, 7.51, 51.1], [0.28, 1.09, 51.06], [2.89, 4.11, 50.48], [-0.13, 3.71, 50.14], [-2.22, 1.74, 49.72], [-0.48, 2.07, 49.75], [1.71, 4.73, 48.87], [0.1, 1.64, 48.14], [-1.57, 4.8, 47.93], [-3.61, 10.4, 47.46], [0.51, 5.39, 47.25], [-1.03, 2.49, 46.36], [1.18, 4.99, 45.69], [1.35, 3.21, 45.64], [2.69, 5.77, 45.4], [-1.89, 3.34, 44.6], [0.04, 5.47, 44.4], [-5.55, 7.77, 44.34], [-3.93, 10.69, 43.67], [1.59, 2.83, 42.78], [-0.64, 2.38, 42.63], [1.42, 5.01, 42.1], [1.1, 7.25, 41.96], [-1.23, 4.7, 41.07], [0.43, 7.66, 40.4], [0.26, 1.24, 40.35], [2.78, 4.15, 40.11], [-0.37, 3.84, 39.31], [-2.3, 1.71, 39.11], [-0.57, 2.15, 39.05], [1.67, 4.69, 38.38], [0.02, 1.62, 37.49], [-1.61, 4.81, 37.34], [-3.68, 10.37, 36.82], [0.51, 5.39, 36.67], [-1.03, 2.49, 35.78], [1.18, 4.99, 35.1], [1.35, 3.21, 35.06], [2.69, 5.77, 34.82], [-1.89, 3.34, 34.02], [0.04, 5.47, 33.81], [-5.55, 7.77, 33.76], [-3.93, 10.69, 33.08], [1.39, 2.97, 32.34], [-0.8, 2.28, 32.01], [1.42, 5.13, 31.49], [0.9, 7.36, 31.11], [-1.25, 4.62, 30.45], [0.49, 7.56, 29.41], [0.37, 1.16, 29.81], [2.86, 4.15, 29.63], [-0.22, 3.58, 28.78], [1.76, 6.82, 28.41], [-0.42, 1.91, 28.39], [1.71, 4.5, 27.76], [0.25, 1.22, 26.93], [-1.14, 5.22, 27.38], [-2.76, 7.49, 51.94], [-2.86, 9.55, 52.58], [-5.52, 7.67, 51.33], [-3.35, 10.24, 51.1], [-3.58, 3.82, 51.06], [-0.97, 6.84, 50.48], [-4.0, 6.44, 50.14], [-6.08, 4.48, 49.72], [-4.34, 4.8, 49.75], [-2.16, 7.46, 48.87], [-3.76, 4.37, 48.14], [-5.43, 7.53, 47.93], [0.25, 7.67, 47.46], [-3.35, 8.13, 47.25], [-4.89, 5.22, 46.36], [-2.68, 7.72, 45.69], [-2.51, 5.94, 45.64], [-1.18, 8.5, 45.4], [-5.76, 6.07, 44.6], [-3.82, 8.21, 44.4], [-1.69, 5.04, 44.34], [-0.07, 7.96, 43.67], [-2.27, 5.56, 42.78], [-4.5, 5.11, 42.63], [-2.44, 7.74, 42.1], [-2.77, 9.99, 41.96], [-5.09, 7.43, 41.07], [-3.43, 10.39, 40.4], [-3.61, 3.98, 40.35], [-1.08, 6.88, 40.11], [-4.23, 6.57, 39.31], [-6.16, 4.44, 39.11], [-4.43, 4.88, 39.05], [-2.19, 7.43, 38.38], [-3.85, 4.35, 37.49], [-5.48, 7.54, 37.34], [0.18, 7.64, 36.82], [-3.35, 8.13, 36.67], [-4.89, 5.22, 35.78], [-2.68, 7.72, 35.1], [-2.51, 5.94, 35.06], [-1.18, 8.5, 34.82], [-5.76, 6.07, 34.02], [-3.82, 8.21, 33.81], [-1.69, 5.04, 33.76], [-0.07, 7.96, 33.08], [-2.23, 5.53, 32.18], [-4.47, 5.09, 32.1], [-2.38, 7.67, 31.5], [-2.68, 9.9, 31.47], [-5.17, 7.53, 30.79], [-3.34, 10.32, 29.91], [-3.23, 3.78, 28.88], [-1.0, 6.8, 28.95], [-3.78, 6.34, 29.79], [-5.93, 4.5, 28.71], [-4.29, 5.18, 28.67], [-1.97, 7.93, 27.25], [-3.99, 5.89, 27.06], [-5.07, 7.74, 26.52]], "relaxed_positions_A": [[-1.94, 7.79, 8.51], [-3.87, 6.69, 7.9], [-3.86, 5.47, 9.93], [-1.93, 9.56, 10.02], [-1.93, 8.18, 11.96], [-3.86, 6.81, 11.92], [-3.86, 5.46, 13.87], [-5.8, 4.1, 13.87], [-1.93, 8.2, 15.8], [-3.86, 6.83, 15.8], [-3.86, 5.46, 17.73], [-5.8, 4.1, 17.73], [-1.93, 8.2, 19.66], [-3.86, 6.83, 19.66], [-3.88, 5.45, 21.61], [-1.95, 9.54, 21.58], [-2.03, 8.17, 23.51], [-3.89, 6.72, 23.61], [-3.92, 5.14, 25.45], [-2.09, 9.45, 25.43], [-5.8, 7.79, 8.51], [-0.0, 1.22, 7.9], [-0.0, 0.0, 9.93], [1.93, 4.1, 10.02], [-5.79, 8.18, 11.96], [0.0, 1.34, 11.92], [0.0, 0.0, 13.87], [1.93, 4.1, 13.87], [1.93, 2.73, 15.8], [0.0, 1.37, 15.8], [0.0, 0.0, 17.73], [1.93, 4.1, 17.73], [1.93, 2.73, 19.66], [0.0, 1.37, 19.66], [-7.7, 5.48, 21.6], [1.96, 4.11, 21.6], [-5.73, 8.22, 23.54], [0.07, 1.4, 23.53], [0.08, 0.17, 25.56], [1.98, 4.3, 25.39], [-1.94, 2.33, 8.51], [-0.0, 6.69, 7.9], [-0.0, 5.47, 9.93], [-1.93, 4.1, 10.02], [-1.93, 2.72, 11.96], [0.0, 6.81, 11.92], [0.0, 5.46, 13.87], [-1.93, 4.1, 13.87], [-1.93, 2.73, 15.8], [0.0, 6.83, 15.8], [0.0, 5.46, 17.73], [-1.93, 4.1, 17.73], [-1.93, 2.73, 19.66], [0.0, 6.83, 19.66], [0.0, 5.46, 21.57], [-1.93, 4.1, 21.6], [-1.87, 2.71, 23.51], [-0.02, 6.9, 23.47], [-0.13, 5.2, 25.02], [-1.96, 3.85, 25.56], [1.1, 4.76, 51.94], [0.99, 6.82, 52.57], [-1.67, 4.94, 51.33], [0.51, 7.51, 51.1], [0.27, 1.09, 51.06], [2.88, 4.11, 50.48], [-0.14, 3.71, 50.14], [-2.22, 1.75, 49.72], [-0.48, 2.07, 49.75], [1.7, 4.73, 48.86], [0.1, 1.64, 48.14], [-1.57, 4.8, 47.93], [-3.62, 10.4, 47.45], [0.51, 5.4, 47.25], [-1.04, 2.49, 46.36], [1.17, 4.99, 45.68], [1.34, 3.21, 45.64], [2.68, 5.77, 45.4], [-1.9, 3.34, 44.6], [0.04, 5.48, 44.39], [-5.56, 7.77, 44.34], [-3.94, 10.69, 43.66], [1.59, 2.83, 42.78], [-0.65, 2.38, 42.63], [1.41, 5.01, 42.1], [1.09, 7.26, 41.96], [-1.24, 4.7, 41.06], [0.42, 7.66, 40.39], [0.25, 1.25, 40.35], [2.78, 4.15, 40.11], [-0.38, 3.84, 39.3], [-2.31, 1.71, 39.1], [-0.58, 2.15, 39.04], [1.66, 4.7, 38.37], [0.01, 1.62, 37.48], [-1.62, 4.81, 37.33], [-3.69, 10.37, 36.81], [0.51, 5.4, 36.66], [-1.04, 2.49, 35.77], [1.17, 4.99, 35.1], [1.34, 3.21, 35.05], [2.68, 5.77, 34.81], [-1.9, 3.34, 34.01], [0.04, 5.48, 33.81], [-5.56, 7.77, 33.75], [-3.94, 10.69, 33.08], [1.38, 2.96, 32.33], [-0.81, 2.29, 32.01], [1.41, 5.12, 31.48], [0.9, 7.36, 31.12], [-1.26, 4.63, 30.45], [0.49, 7.56, 29.43], [0.36, 1.17, 29.83], [2.84, 4.16, 29.67], [-0.23, 3.59, 28.81], [1.76, 6.82, 28.43], [-0.42, 1.92, 28.41], [1.71, 4.49, 27.8], [0.25, 1.23, 26.95], [-1.16, 5.23, 27.41], [-2.76, 7.5, 51.94], [-2.87, 9.56, 52.57], [-5.53, 7.67, 51.33], [-3.36, 10.24, 51.1], [-3.59, 3.83, 51.06], [-0.98, 6.84, 50.48], [-4.0, 6.44, 50.14], [-6.09, 4.48, 49.72], [-4.35, 4.8, 49.75], [-2.16, 7.46, 48.86], [-3.77, 4.37, 48.14], [-5.44, 7.53, 47.93], [0.24, 7.67, 47.45], [-3.36, 8.13, 47.25], [-4.9, 5.22, 46.36], [-2.69, 7.72, 45.68], [-2.52, 5.94, 45.64], [-1.18, 8.5, 45.4], [-5.76, 6.08, 44.6], [-3.83, 8.21, 44.39], [-1.7, 5.04, 44.34], [-0.07, 7.96, 43.66], [-2.28, 5.57, 42.78], [-4.51, 5.11, 42.63], [-2.45, 7.74, 42.1], [-2.77, 9.99, 41.96], [-5.1, 7.43, 41.06], [-3.44, 10.39, 40.39], [-3.61, 3.98, 40.35], [-1.09, 6.88, 40.11], [-4.24, 6.58, 39.3], [-6.17, 4.44, 39.1], [-4.44, 4.88, 39.04], [-2.2, 7.43, 38.37], [-3.86, 4.35, 37.48], [-5.48, 7.54, 37.33], [0.18, 7.64, 36.81], [-3.36, 8.13, 36.66], [-4.9, 5.22, 35.77], [-2.69, 7.72, 35.1], [-2.52, 5.94, 35.05], [-1.18, 8.5, 34.81], [-5.76, 6.08, 34.01], [-3.83, 8.21, 33.81], [-1.7, 5.04, 33.75], [-0.07, 7.96, 33.08], [-2.26, 5.53, 32.18], [-4.48, 5.09, 32.09], [-2.38, 7.67, 31.46], [-2.68, 9.9, 31.49], [-5.19, 7.53, 30.77], [-3.34, 10.33, 29.93], [-3.23, 3.79, 28.9], [-1.01, 6.81, 28.99], [-3.76, 6.35, 29.78], [-5.94, 4.5, 28.74], [-4.3, 5.17, 28.68], [-1.99, 7.93, 27.27], [-3.99, 5.88, 27.08], [-5.01, 7.77, 26.58]], "largest_force_eV_per_A": 0.062}, "notes_on_the_results": {"warnings": ["The joined cell has rearranged, moving an atom of O in Ag₂GeO₃ by 1.5 Å, and another search could end elsewhere.", "Alone, the slab of Ag₂GeO₃ has rearranged, moving an atom of O by 1.6 Å. Its bare levels are that slab's, and the work is measured against it."]}, "run_times": ["structure search with the learned potential PET-MAD and D3 (180 atoms): 612 s on 16 vCPUs (AMD EPYC).", "r²SCAN+rVV10 potentials and edges of a bulk crystal in our DFT code, 2 runs (2 to 24 atoms): 10 to 12 s each on 16 vCPUs (AMD EPYC).", "HSE06 band edges of a bulk crystal in our DFT code (2 atoms): 4 s on 16 vCPUs (AMD EPYC).", "HSE06 band edges of a bulk crystal in our DFT code (24 atoms): 21 s on 60 vCPUs (AMD EPYC).", "r²SCAN+rVV10 relaxation of a slab in our DFT code, 3 runs (60 to 180 atoms): 25 to 612 s each on 16 vCPUs (AMD EPYC, Intel Xeon).", "r²SCAN+rVV10 single point of a slab in our DFT code, 3 runs (60 to 180 atoms): 33 to 200 s each on 16 vCPUs (Intel Xeon)."]}